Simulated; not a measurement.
{"material": "I-42m V₃S(101) on P2/c InNbO₄(010)", "family": "metals on semiconductors and insulators", "design": {"substrate": "InNbO4", "film": "V3S", "fit": 1}, "method": "One abrupt interface between two stoichiometric slabs in vacuum, at 0 K, with the film strained to the substrate. Indices are on the axes of each space group's standard setting. Each crystal was relaxed beforehand in r²SCAN+rVV10 in VASP. The learned potential PET-MAD ranked its faces and endings, and with D3 chose the arrangement, and but for magnetic metals and some other magnets set the film's thinning and inner displacements and each slab's far face, which DFT holds as they are. r²SCAN+rVV10 in our DFT code (PAW, 480 eV, dipole correction) relaxed up to 6 Å on each side of the interface, and the same atoms of each slab alone, for up to three pairs of endings. The values are those of the pair with the highest work of separation less the cost of its two cuts, which is the potential's less what the bare slabs gain in DFT. Band edges are those of the unstrained bulk crystals in HSE06, plus any spin–orbit shift from r²SCAN in VASP, lined up by the atoms' potentials in each slab's middle, and followed to the interface along any field there.", "check_against_measurements": {"summary": "The barriers were compared with published measurements on 249 pairs, whatever face was measured and with a pair's two barriers related by its measured gap, and were 0.45 eV off for electrons and 0.53 for holes (root mean square), with the largest misses on wide gaps. Their differences between two substrates under one metal beat predicting none, though for electrons only narrowly without the gaps of over 5 eV, but those between two metals on one substrate didn't: they were 0.44 eV off against 0.38, though 70% of those measured at 0.2 eV or more had the right sign. The works were compared with those of 62 pairs, mostly from liquid drops on ceramics or glass and then raised by 28% (the median by which the solid metals' calculated surface energies exceed their liquids' measured surface tensions), and were 0.76 J/m² too high on average, most of all on nitrides, SiC and diamond, and their differences were worse than predicting none (1.04 against 0.54 J/m²). The dipole is unchecked. Where two metals' barriers were calculated to differ by 0.65 eV or more, the measured difference was typically a third of that, so a ranking of metals is the calculation's, and may not hold in real contacts. The 25 electron barriers that were calculated at 0.6 eV or less, with 1.5 eV or more for holes, were 0.5 eV too low on average. About a fifth of the library was added after this comparison: most of its magnets, ordered alloys and semimetals, every crystal of over 24 atoms, and those with Pr, Nd or a noble gas. Eleven electron barriers with those metals, seven of them Cr's, were then 0.77 eV off, or 0.43 without Cr on BN, which was 2.2 eV too low. Three more were stopped unfinished.", "properties": {"electron barrier": {"bar": "missed, with an error in a change of substrate of 0.63 eV, against a bar of 0.40 and 1.31 for predicting no change", "least_change_taken_as_resolved": "0.65 eV"}, "hole barrier": {"bar": "missed, with an error in a change of substrate of 0.80 eV, against a bar of 0.40 and 1.71 for predicting no change", "least_change_taken_as_resolved": "0.8 eV"}}, "failed": {"a barrier's change between two metals on one substrate": "an error of 0.44 eV, against a bar of 0.40 and 0.38 for predicting no change", "work of separation": "an error in a change of 1.04 J/m², against a bar of 0.45 and 0.54 for predicting no change"}}, "known_limit": "Against measurements of liquid metals on crystals with a gap, this method's works of separation did worse than predicting no change. They are those of ideal, clean faces, and can be many times the measured ones, above all on diamond, SiC and nitrides.", "warnings": ["Nothing tests how far the two crystals would react in time, or whether this interface could be grown. Other faces, endings or oxygen contents can give very different values."], "substrate": {"formula": "InNbO4", "space_group": "P2/c", "lattice_lengths_A": [4.849, 5.783, 5.146], "face": "(010)", "cells_in_the_ending": 1, "outer_planes_before_relaxing": "O₂, In at 0.4 Å, Nb at 1.2 Å, O₂ at 1.6 Å", "on_the_relaxed_bare_face": "each element's outermost atom lies at a depth of 0.0 Å for O, 0.6 Å for In and 1.1 Å for Nb", "hse06_gap_eV": 4.87, "r2scan_rvv10_gap_without_spin_orbit_coupling_eV": 3.82, "spin_orbit_coupling_included": true, "bare_ionisation_energy_eV": 8.0, "bare_electron_affinity_eV": 3.13}, "film": {"formula": "V3S", "space_group": "I-42m", "lattice_lengths_A": [9.382, 9.382, 4.521], "face": "(101)", "cells_in_the_ending": 1, "outer_planes_before_relaxing": "V₂, VS₂ at 0.6 Å, V at 0.9 Å, V₂ at 1.3 Å", "on_the_relaxed_bare_face": "each element's outermost atom lies at a depth of 0.0 Å for V and 0.2 Å for S", "note": "The lattice lengths are the unstrained crystal's, and the bare levels the strained film's.", "bare_work_function_eV": 3.92}, "fit": "1 cell of V₃S(101) on 2 of InNbO₄(010), with [11-1] along [101], in 49.9 Å² and 144 atoms; the film is strained by +3.5% and −1.4% in the plane and −0.7% along its normal", "values": {"electron_barrier_eV": 0.62, "hole_barrier_eV": 4.25, "work_of_separation_J_per_m2": 2.44, "shortest_distance_across_A": 1.93, "interface_dipole_eV": 0.16}, "standard_errors": {}, "definitions": {"electron_barrier_eV": "The substrate's conduction edge less the Fermi level.", "hole_barrier_eV": "The Fermi level less the substrate's valence edge.", "work_of_separation_J_per_m2": "The energy to part the interface into two relaxed slabs, with the film still strained.", "shortest_distance_across_A": "The shortest distance between an atom of the substrate and one of the film.", "interface_dipole_eV": "How far joining raises the film's levels against the substrate's, from where a common vacuum level puts them."}, "search": ["the learned potential PET-MAD, with D3's dispersion, relaxed 32 placings of 2 pairs of endings, and has a work of separation of 2.69 J/m² for this one", "InNbO₄ ends, before relaxing and in one cell of its face, in O₂, In at 0.4 Å, Nb at 1.2 Å, O₂ at 1.6 Å", "V₃S ends, before relaxing and in one cell of its face, in V₂, VS₂ at 0.6 Å, V at 0.9 Å, V₂ at 1.3 Å"], "other_endings": ["in the same DFT with V₃S ending in VS, V₃ at 0.8 Å, V at 1.1 Å, VS at 1.6 Å, which ranks 0.27 J/m² behind: electron barrier 0.81 eV, hole barrier 4.06 eV, dipole +0.14 eV and work of separation 2.15 J/m², with a bare work function of 4.08 eV for V₃S and V–O nearest across (its joined cell's furthest atom, of O, moved 0.76 Å; less sure, for a rearranged bare slab and the start of a reaction or of mixing)"], "bonding": "shortest distance across 1.93 Å (V–O, the film's atom first); contacts within 1.17 times their covalent radii and 0.7 Å of both atoms' shortest: V–O 14.0 per nm² at 1.93–2.24 Å, V–In 4.0 per nm² at 2.70–2.92 Å", "structure": {"cell_A": [[-4.757, 5.145, 0.0], [-4.941, -5.145, 0.0], [0.0, 0.0, 48.0]], "symbols": "O O In Nb O O O O Nb In O O O O In Nb O O O O Nb In O O O O In Nb O O O O Nb In O O O O In Nb O O O O Nb In O O O O In Nb O O O O Nb In O O O O In Nb O O O O Nb In O O O O In Nb O O O O Nb In O O O O In Nb O O O O Nb In O O S V V V V V V S V V V S S V V V S V V V V V V S V V V S S V V V S V V V V V V S V V V S S V V V", "substrate_atoms": 96, "positions_from_the_learned_potential_A": [[-3.55, 2.28, 6.69], [-1.26, 0.3, 6.69], [-4.88, -1.28, 7.27], [-2.41, 1.29, 7.78], [-8.34, -0.25, 8.34], [-6.26, -2.32, 8.34], [-1.36, 0.29, 9.48], [-3.44, 2.29, 9.48], [-7.3, -1.28, 9.97], [-4.92, -3.86, 10.72], [-6.05, -2.07, 11.13], [-8.54, -0.5, 11.13], [-3.64, 2.07, 12.47], [-1.16, 0.51, 12.47], [-4.87, -1.29, 12.84], [-2.4, 1.29, 13.65], [-8.32, -0.31, 14.09], [-6.27, -2.26, 14.09], [-1.37, 0.31, 15.27], [-3.43, 2.26, 15.27], [-7.3, -1.29, 15.71], [-4.92, -3.86, 16.52], [-6.05, -2.07, 16.89], [-8.54, -0.51, 16.89], [-3.64, 2.07, 18.25], [-1.16, 0.51, 18.25], [-4.87, -1.29, 18.62], [-2.4, 1.29, 19.43], [-8.32, -0.31, 19.88], [-6.27, -2.26, 19.88], [-1.37, 0.31, 21.05], [-3.43, 2.26, 21.05], [-7.3, -1.29, 21.49], [-4.92, -3.86, 22.3], [-6.05, -2.07, 22.67], [-8.54, -0.51, 22.67], [-3.66, 2.02, 24.09], [-1.17, 0.47, 24.01], [-4.88, -1.25, 24.32], [-2.38, 1.21, 25.21], [-8.35, -0.32, 25.71], [-6.27, -2.28, 25.57], [-1.31, 0.23, 26.74], [-3.39, 2.3, 26.9], [-7.15, -1.29, 27.1], [-4.99, -4.09, 28.24], [-5.81, -2.09, 28.17], [-7.63, -0.34, 28.89], [-3.64, -2.86, 6.69], [-6.11, 0.3, 6.69], [-4.78, 3.87, 7.27], [-7.26, 1.29, 7.78], [-3.49, -0.25, 8.34], [-6.17, 2.83, 8.34], [-6.21, 0.29, 9.48], [-3.53, -2.86, 9.48], [-2.45, -1.28, 9.97], [-4.83, 1.29, 10.72], [-5.96, 3.07, 11.13], [-3.69, -0.5, 11.13], [-3.74, -3.08, 12.47], [-6.01, 0.51, 12.47], [-4.78, 3.86, 12.84], [-7.25, 1.29, 13.65], [-3.48, -0.31, 14.09], [-6.18, 2.89, 14.09], [-6.22, 0.31, 15.27], [-3.52, -2.89, 15.27], [-2.45, -1.29, 15.71], [-4.83, 1.29, 16.52], [-5.96, 3.08, 16.89], [-3.69, -0.51, 16.89], [-3.74, -3.08, 18.25], [-6.01, 0.51, 18.25], [-4.78, 3.86, 18.62], [-7.25, 1.29, 19.43], [-3.48, -0.31, 19.88], [-6.18, 2.89, 19.88], [-6.22, 0.31, 21.05], [-3.52, -2.89, 21.05], [-2.45, -1.29, 21.49], [-4.83, 1.29, 22.3], [-5.96, 3.08, 22.67], [-3.69, -0.51, 22.67], [-3.76, -3.07, 24.07], [-6.05, 0.52, 24.0], [-4.77, 3.84, 24.37], [-7.26, 1.3, 25.2], [-3.49, -0.38, 25.67], [-6.11, 2.85, 25.72], [-6.09, 0.27, 26.64], [-3.45, -3.0, 26.96], [-2.47, -1.33, 27.25], [-4.85, 1.35, 28.0], [-6.21, 3.11, 28.82], [-3.4, -0.31, 28.47], [-5.34, 0.9, 41.31], [-4.73, -1.52, 40.76], [-7.36, -0.21, 40.41], [-7.16, 2.45, 40.39], [-4.25, 2.81, 40.29], [-3.07, 0.48, 40.16], [-4.92, -3.96, 39.87], [-1.19, -0.83, 39.79], [-6.65, -2.3, 39.15], [-5.63, 0.39, 38.99], [-3.87, -1.62, 38.6], [-7.8, 1.31, 38.47], [-3.68, 1.76, 38.32], [-8.93, -0.76, 38.3], [-5.88, 2.76, 37.89], [-1.9, 0.25, 37.78], [-5.71, -1.22, 37.24], [-4.96, -3.46, 37.03], [-2.71, 2.81, 36.55], [-7.19, 0.5, 36.4], [-4.38, 0.54, 36.41], [-2.93, -1.67, 36.2], [-4.85, 4.4, 35.83], [-5.78, 2.24, 35.57], [-1.85, 0.78, 35.09], [-5.71, -1.71, 34.97], [-3.88, -3.63, 34.6], [-7.86, -0.72, 34.5], [-3.73, -0.33, 34.34], [-3.9, 2.3, 34.24], [-5.93, 0.63, 33.89], [-1.91, -1.8, 33.7], [-5.7, -3.31, 33.25], [-4.79, 4.75, 32.99], [-2.66, 0.68, 32.47], [-7.25, -1.62, 32.4], [-4.4, -1.5, 32.48], [-7.83, 1.38, 32.1], [-4.91, 2.28, 31.83], [-5.89, 0.17, 31.67], [-1.72, -1.41, 30.88], [-5.64, -3.84, 30.98], [-8.85, -0.66, 30.44], [-2.94, 2.18, 30.53], [-3.92, -2.32, 30.38], [-4.04, 0.07, 30.29], [-6.14, -1.35, 29.93], [-6.78, 1.32, 29.9]], "relaxed_positions_A": [[-3.55, 2.28, 6.69], [-1.26, 0.3, 6.69], [-4.88, -1.28, 7.27], [-2.41, 1.29, 7.78], [-8.34, -0.25, 8.34], [-6.26, -2.32, 8.34], [-1.36, 0.29, 9.48], [-3.44, 2.29, 9.48], [-7.3, -1.28, 9.97], [-4.92, -3.86, 10.72], [-6.05, -2.07, 11.13], [-8.54, -0.5, 11.13], [-3.64, 2.07, 12.47], [-1.16, 0.51, 12.47], [-4.87, -1.29, 12.84], [-2.4, 1.29, 13.65], [-8.32, -0.31, 14.09], [-6.27, -2.26, 14.09], [-1.37, 0.31, 15.27], [-3.43, 2.26, 15.27], [-7.3, -1.29, 15.71], [-4.92, -3.86, 16.52], [-6.05, -2.07, 16.89], [-8.54, -0.51, 16.89], [-3.64, 2.07, 18.25], [-1.16, 0.51, 18.25], [-4.87, -1.29, 18.62], [-2.4, 1.29, 19.43], [-8.32, -0.31, 19.88], [-6.27, -2.26, 19.88], [-1.37, 0.31, 21.05], [-3.43, 2.26, 21.05], [-7.3, -1.29, 21.49], [-4.92, -3.86, 22.3], [-6.05, -2.07, 22.67], [-8.54, -0.51, 22.67], [-3.65, 2.02, 24.07], [-1.17, 0.47, 23.99], [-4.89, -1.25, 24.38], [-2.38, 1.21, 25.21], [-8.34, -0.32, 25.69], [-6.27, -2.3, 25.57], [-1.3, 0.21, 26.73], [-3.39, 2.28, 26.89], [-7.18, -1.3, 27.15], [-5.01, -4.08, 28.24], [-5.81, -2.1, 28.19], [-7.62, -0.24, 28.84], [-3.64, -2.86, 6.69], [-6.11, 0.3, 6.69], [-4.78, 3.87, 7.27], [-7.26, 1.29, 7.78], [-3.49, -0.25, 8.34], [-6.17, 2.83, 8.34], [-6.21, 0.29, 9.48], [-3.53, -2.86, 9.48], [-2.45, -1.28, 9.97], [-4.83, 1.29, 10.72], [-5.96, 3.07, 11.13], [-3.69, -0.5, 11.13], [-3.74, -3.08, 12.47], [-6.01, 0.51, 12.47], [-4.78, 3.86, 12.84], [-7.25, 1.29, 13.65], [-3.48, -0.31, 14.09], [-6.18, 2.89, 14.09], [-6.22, 0.31, 15.27], [-3.52, -2.89, 15.27], [-2.45, -1.29, 15.71], [-4.83, 1.29, 16.52], [-5.96, 3.08, 16.89], [-3.69, -0.51, 16.89], [-3.74, -3.08, 18.25], [-6.01, 0.51, 18.25], [-4.78, 3.86, 18.62], [-7.25, 1.29, 19.43], [-3.48, -0.31, 19.88], [-6.18, 2.89, 19.88], [-6.22, 0.31, 21.05], [-3.52, -2.89, 21.05], [-2.45, -1.29, 21.49], [-4.83, 1.29, 22.3], [-5.96, 3.08, 22.67], [-3.69, -0.51, 22.67], [-3.76, -3.06, 24.05], [-6.06, 0.51, 23.97], [-4.77, 3.83, 24.41], [-7.26, 1.29, 25.21], [-3.49, -0.36, 25.69], [-6.1, 2.82, 25.72], [-6.09, 0.24, 26.61], [-3.46, -3.01, 26.93], [-2.44, -1.35, 27.29], [-4.83, 1.26, 27.99], [-6.25, 3.07, 28.84], [-3.34, -0.29, 28.5], [-5.3, 0.88, 41.38], [-4.69, -1.54, 40.83], [-7.33, -0.23, 40.48], [-7.12, 2.43, 40.46], [-4.21, 2.79, 40.36], [-3.03, 0.46, 40.23], [-4.88, -3.98, 39.94], [-1.16, -0.85, 39.86], [-6.61, -2.32, 39.21], [-5.6, 0.37, 39.06], [-3.83, -1.64, 38.66], [-7.77, 1.29, 38.54], [-3.65, 1.74, 38.39], [-8.9, -0.79, 38.37], [-5.85, 2.74, 37.96], [-1.87, 0.23, 37.85], [-5.67, -1.24, 37.31], [-4.92, -3.48, 37.1], [-2.67, 2.79, 36.62], [-7.15, 0.48, 36.47], [-4.34, 0.52, 36.47], [-2.89, -1.69, 36.27], [-4.81, 4.38, 35.89], [-5.74, 2.22, 35.64], [-1.82, 0.76, 35.16], [-5.74, -1.69, 35.02], [-3.84, -3.58, 34.61], [-7.84, -0.65, 34.52], [-3.69, -0.42, 34.41], [-3.84, 2.39, 34.29], [-5.83, 0.65, 33.94], [-1.85, -1.81, 33.74], [-5.74, -3.29, 33.35], [-4.77, 4.81, 33.01], [-2.7, 0.68, 32.54], [-7.19, -1.57, 32.43], [-4.4, -1.51, 32.49], [-7.72, 1.4, 32.09], [-4.87, 2.38, 31.86], [-5.79, 0.22, 31.7], [-1.7, -1.36, 30.94], [-5.66, -3.8, 31.07], [-8.83, -0.58, 30.44], [-2.92, 2.28, 30.54], [-3.92, -2.32, 30.41], [-3.95, 0.12, 30.35], [-6.16, -1.27, 29.9], [-6.72, 1.33, 29.91]], "largest_force_eV_per_A": 0.058}, "run_times": ["structure search with the learned potential PET-MAD and D3 (144 atoms): 483 s on 16 vCPUs (AMD EPYC).", "r²SCAN+rVV10 potentials and edges of a bulk crystal in our DFT code (12 atoms): 7 s on 16 vCPUs (AMD EPYC).", "HSE06 band edges of a bulk crystal in our DFT code (12 atoms): 10 s on 16 vCPUs (AMD EPYC).", "r²SCAN+rVV10 relaxation of a slab in our DFT code, 5 runs (48 to 144 atoms): 39 to 459 s each on 16 vCPUs (AMD EPYC, Intel Xeon).", "r²SCAN+rVV10 single point of a slab in our DFT code, 2 runs (144 atoms): 181 to 194 s each on 60 vCPUs (AMD EPYC, Intel Xeon).", "r²SCAN+rVV10 single point of a slab in our DFT code, 3 runs (48 to 96 atoms): 84 to 192 s each on 16 vCPUs (AMD EPYC, Intel Xeon)."]}